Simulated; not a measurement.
{"reaction": "CoCp(CO) + HOSiH2OSiH2OH → CoH(OSiH2OSiH2OH)Cp(CO)", "site": "HOSiH2OSiH2OH stands for a pair of neighbouring silanols. The surface is silica.", "fragment": "CoCp(CO) is a fragment of the precursor CoCp(CO)2, and the cost of making it is left out.", "what": "Oxidative addition. It breaks H–O, and makes Co–H and Co–O.", "abbreviations": {"Cp": "cyclopentadienyl, C5H5"}, "about": "In area-selective deposition, unwanted growth often starts at a few sites or flaws of the surface that should stay bare. This is one first reaction at such a site, of a precursor, a fragment of one, an inhibitor, a co-reactant or a by-product. The second reactant is a small molecule that stands for one site of a surface, and its other groups only cap the bonds that would go on into the solid. It's free in the gas, so it lacks the solid's stiffness, crowding and neighbouring sites, and a cap that bends round and binds can set a value or a trend. Each molecule is taken as a monomer, though some dimerise, as many of Al's do. The entropies and rates are those of two free molecules, so they don't give a chance of sticking to a surface. The reaction was listed by rule, so the same pair may react faster in another way, and its molecules may never have been made. A complex may be held by a cap, and needn't be the lowest. Formulas show which atoms were joined at the start, and no multiple bonds.", "method": {"program": "PySCF 2.15.1, in Gaussian basis sets with density fitting. Elements beyond Kr have scalar-relativistic core potentials, and lighter ones no relativity.", "search": "The learned potential OrbMol-v2 searched each molecule's shapes, conformers and spins. It sought the path from random guesses with the bonds half made, and by drawing the free molecules together, and followed each saddle down on both sides. Isomers of one complex are taken to interconvert freely.", "structures": "The lowest few forms of each molecule and the lowest path's saddles were relaxed in ωB97X-D3(BJ), in def2-TZVP with def2-SVP on C and H. So were that path's intermediates, and the reactants' complex and the deepest one where the potential binds them by over 34 kJ/mol, in one whole spin. That functional also gave the harmonic vibrations (by finite differences), the dipoles, the Mayer bond orders and the Hirshfeld charges, whose free atoms are spherical, spin-restricted Hartree–Fock ones.", "energies": "Single points on those structures in def2-TZVPD, with no counterpoise correction. ωB97M-V is the main method, and each molecule has the spin that is lowest in it. Open shells are unrestricted, and so is a singlet saddle, pair's complex or molecule with a partly filled d shell, where ωB97X-D3(BJ) finds that lower. Those states were tested for stability only in that functional, from which the others start. The d⁰ molecules of Cr, Ru and Os were tested too, unless a doubt says otherwise, but are taken as open shells only where all four functionals prefer that by 8 kJ/mol or more, since exact exchange favours it. Other singlet molecules are restricted and untested. r²SCAN has no exact exchange, and usually puts barriers too low. Spin–orbit coupling is left out, but for the levels of free O, OH and halogen atoms, which are from separate first-order PBE0 runs in our DFT code.", "thermal_terms": "Ideal gases at 1 bar, of rigid rotors with unscaled harmonic vibrations, each in one conformer. The entropy of modes under about 100 cm⁻¹ is damped by Grimme's formula. All the methods share these terms.", "rates": "Transition-state theory from the free reactants over each saddle, with Eckart's tunnelling. That is in series with their meeting, as hard spheres 5 Å across, and with the products' parting, by detailed balance with such a meeting (or for a single product, with its falling apart at kT/h). They're forward rates, in the limit of high pressure, with any complex in a steady state. An error of 10 kJ/mol changes one eightfold at 300 °C. The shared entropies' error can be tenfold too, and isn't in the spread."}, "known_errors": ["Against measurements on small molecules, ωB97M-V missed three of our five marks. Its reaction enthalpies are off by 7 kJ/mol on average (8%) in 27 cases with no transition metal, which passed, and by 20 (24%) in 14 with one, which missed. Its 16 rates of abstraction are off threefold on average, which passed. Its 12 other rates are off twentyfold, and their changes between like cases by 106%, which missed. The worst are its only two of transition metals: Ti(NMe2)4 with NH3 is ten million times too slow, for no known reason, and Fe(CO)4 with H2, which changes spin, 20,000 times too fast. Its 20 activation energies are off by 7 kJ/mol (42%), which missed. In that order CCSD(T), which lacks that Ti case, is off by 6%, 16%, elevenfold, eightfold and 21%. Four more cases have no calculated rate. Nearly all the rates are of silanes and germanes, and none is of Mo, W, Ru, Rh or Ir, nor of an exchange between centres, a silylation, an addition to an oxo or a transfer of O.", "In 47 random cases with a rate, most of them small, a separate search from other random starts gave one over ten times higher in 1 (2%), by 300,000 times, and over ten times lower in 2.", "DFT refines only the potential's lowest saddle for a stage, unless that fails. ", "No site's model was checked against a measurement on a surface. So a small difference between two sites may be chance."], "molecules": {"CoCp(CO)": {"spin": "triplet", "charges_e": ["Co +0.15"], "dipole_D": 1.0, "symmetry_number": 1}, "HOSiH2OSiH2OH": {"spin": "singlet", "reacting_bonds": ["H–O 0.97 Å, order 0.93"], "dipole_D": 2.44, "symmetry_number": 1}, "CoH(OSiH2OSiH2OH)Cp(CO)": {"spin": "singlet", "reacting_bonds": ["Co–H 1.44 Å, order 0.83", "Co–O 1.89 Å, order 0.68"], "charges_e": ["Co +0.13"], "dipole_D": 6.04, "symmetry_number": 1}}, "the_parted_bond_in_the_product": "H–O 2.36 Å, order 0.00", "reaction_enthalpy_at_298_K_kJ_mol": {"ωB97M-V": 5.8, "PW6B95-D3(BJ)": 16.9, "PBE0-D3(BJ)": 20.1, "r²SCAN-D4": -35.1, "range": "55.2 kJ/mol, 283% of their mean size", "signs": "differ"}, "of_which_zero_point_kJ_mol": 5.2, "reaction_entropy_at_298_K_J_mol_K": -222.8, "ωB97M-V_reaction_free_energy_at_1_bar_kJ_mol": {"100 °C": 89.6, "200 °C": 112.7, "300 °C": 135.9, "400 °C": 159.0}, "paths": [{"whole_spin": "singlet", "tries": 336, "path": "The lowest found. A lower one may exist.", "stages": [{"saddle_between": "the reactants' complex and the product, by descents on the potential, whose saddle is like this one", "imaginary_mode_cm-1": "1201i", "enthalpy_over_the_free_reactants_at_298_K_kJ_mol": {"ωB97M-V": 80.4, "PW6B95-D3(BJ)": 83.5, "PBE0-D3(BJ)": 84.1, "r²SCAN-D4": 26.0, "range": "58.1 kJ/mol, 85% of their mean size", "signs": "agree"}, "of_which_zero_point_kJ_mol": -1.8, "entropy_at_298_K_J_mol_K": -217.7, "parting": ["H–O 1.39 Å, order 0.26"], "forming": ["Co–H 1.47 Å, order 0.61", "Co–O 1.94 Å, order 0.55"], "charge_on_the_first_reactants_atoms_e": 0.21, "structure_Å": "Co 0.00 0.00 0.00; C 1.91 -0.47 0.70; H 2.26 -0.30 1.72; C 1.27 -1.63 0.22; H 1.02 -2.53 0.79; C 0.95 -1.40 -1.16; H 0.43 -2.10 -1.81; C 1.47 -0.12 -1.55; H 1.42 0.33 -2.54; C 2.03 0.46 -0.39; H 2.44 1.47 -0.32; C -1.64 -0.39 -0.53; O -2.70 -0.67 -0.86; O 0.17 2.86 -2.01; H -0.23 2.05 -1.66; Si 0.29 4.10 -0.94; H 1.16 5.11 -1.59; H -1.05 4.66 -0.62; O 0.99 3.61 0.46; Si 0.36 2.67 1.65; H 1.50 2.07 2.38; H -0.46 3.51 2.56; O -0.62 1.54 0.99; H -0.59 0.20 1.34"}]}, {"whole_spin": "triplet", "tries": 336, "path": "The lowest found. A lower one may exist.", "stages": [{"saddle_between": "the reactants' complex and the product, by descents on the potential, whose saddle is like this one", "imaginary_mode_cm-1": "730i", "enthalpy_over_the_free_reactants_at_298_K_kJ_mol": {"ωB97M-V": 105.4, "PW6B95-D3(BJ)": 104.1, "PBE0-D3(BJ)": 111.1, "r²SCAN-D4": 79.7, "range": "31.4 kJ/mol, 31% of their mean size", "signs": "agree"}, "of_which_zero_point_kJ_mol": -7.6, "entropy_at_298_K_J_mol_K": -200.5, "parting": ["H–O 1.66 Å, order 0.11"], "forming": ["Co–H 1.46 Å, order 0.70", "Co–O 2.06 Å, order 0.51"], "other_bonds_between_the_two": ["Co–O 2.47 Å, order 0.18"], "charge_on_the_first_reactants_atoms_e": 0.28, "spin_on_them": 2.02, "structure_Å": "Co 0.00 0.00 0.00; C 2.21 0.18 0.26; H 2.68 1.01 0.78; C 1.96 0.08 -1.13; H 2.20 0.84 -1.88; C 1.37 -1.19 -1.40; H 1.06 -1.55 -2.38; C 1.19 -1.85 -0.17; H 0.76 -2.85 -0.02; C 1.71 -1.01 0.87; H 1.75 -1.25 1.93; C -1.61 -0.47 -0.92; O -2.52 -0.88 -1.44; O -0.83 0.98 1.61; H -0.75 -0.60 1.10; Si 0.18 1.86 2.50; H 1.27 1.07 3.13; H -0.55 2.62 3.54; O 0.93 2.99 1.53; Si 0.71 3.36 -0.04; H 0.22 4.75 -0.15; H 1.95 3.18 -0.82; O -0.41 2.32 -0.72; H -1.17 2.21 -0.12"}], "lowest_complexes_found": [{"what": "the reactants' complex", "enthalpy_over_the_free_reactants_at_298_K_kJ_mol": {"ωB97M-V": -50.9, "PW6B95-D3(BJ)": -50.8, "PBE0-D3(BJ)": -47.7, "r²SCAN-D4": -49.8, "range": "3.2 kJ/mol, 6% of their mean size", "signs": "agree"}, "entropy_at_298_K_J_mol_K": -183.3, "parting": ["H–O 0.96 Å, order 0.91"], "forming": ["Co–H 2.70 Å, order 0.02", "Co–O 2.23 Å, order 0.22"], "charge_on_the_first_reactants_atoms_e": -0.07, "spin_on_them": 1.95}]}], "rates": {"whole_spin": "singlet", "°C": [100, 200, 300, 400], "log10_rate_constant_cm3_per_molecule_and_s": {"ωB97M-V": [-28.6, -26.3, -24.7, -23.6], "PW6B95-D3(BJ)": [-29.1, -26.7, -25.0, -23.8], "PBE0-D3(BJ)": [-29.2, -26.7, -25.1, -23.9], "r²SCAN-D4": [-21.1, -20.3, -19.8, -19.4], "range": [8.1, 6.4, 5.3, 4.5]}, "ωB97M-V_log10_chance_per_collision": [-19.1, -16.8, -15.3, -14.2], "ωB97M-V_limited_at_300_°C_by": "a saddle", "ωB97M-V_tunnelling_factor_at_the_highest_saddle": [2.9, 1.9, 1.5, 1.3]}, "doubts": ["Some of these results are doubtful; see the notes after them."], "notes_on_the_results": {"doubts": ["The proton passes straight from the first OH. ", "The rate is the singlet path's, which the reactants in their lowest spins can reach only by a change of spin. That crossing wasn't calculated, and can make it far slower.", "The triplet path, which the reactants enter with no crossing, gives a log10 rate constant of -26.1 at 300 °C in ωB97M-V, which is what would remain if they never crossed on the way in."]}, "run_times": ["search over shapes, conformers and spins, with the learned potential OrbMol-v2, 3 runs (11 to 24 atoms): 36 to 280 s each on 4 vCPUs (AMD EPYC, Intel Xeon).", "ωB97X-D3(BJ) relaxations and vibrations, and single points in four functionals, in PySCF, 2 runs (11 to 13 atoms): 267 to 1,400 s each on 8 vCPUs (AMD EPYC).", "ωB97X-D3(BJ) relaxations and vibrations, and single points in four functionals, in PySCF (24 atoms): 11,996 s on 16 vCPUs (AMD EPYC).", "search for a reaction's path, with the learned potential OrbMol-v2, 6 runs (24 atoms): 671 to 1,475 s each on 16 vCPUs (AMD EPYC, Intel Xeon).", "ωB97X-D3(BJ) saddle search and vibrations, and single points in four functionals, in PySCF, 2 runs (24 atoms): 3,040 to 9,537 s each on 16 vCPUs (AMD EPYC).", "ωB97X-D3(BJ) relaxation of a complex, its vibrations, and single points in four functionals, in PySCF (24 atoms): 6,798 s on 16 vCPUs (AMD EPYC)."]}